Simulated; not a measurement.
{"title": "Ordered monolayers of R–Si(OH)₃ (R = 1H,1H,2H,2H-perfluorodecyl) on hydroxylated monoclinic HfO₂(001), with 7.6 bridging OH per nm²", "method": "Plane-wave PAW DFT in VASP 6.6.1, at 0 K with no vibrations. rev-vdW-DF2 relaxed the structures, and r²SCAN+rVV10, optB88-vdW and BEEF-vdW are single points on those. The three vdW-DFs use VASP's recommended PAW datasets at 500 eV, and r²SCAN+rVV10 harder ones at 600 eV. The single points have real-space projectors, a dipole correction and on a metal a finer mesh of k-points than the relaxations. Smearing is Gaussian, of 0.15 eV on a metal and otherwise 0.03, and energies are extrapolated to none. At each density, rigid molecules with extended chains were packed from random starts, the learned potential PET-MAD-S with D3 relaxed and varied the best of those, and DFT relaxed the lowest few. The free molecule is the lowest of up to four conformers, with its chain extended.", "known_errors": "This kind of calculation missed our marks against measured monolayers, each of which was compared at its measured density, or else at the one with the lowest energy per molecule. For 33 layers the change of work function was off by 0.5 to 0.6 eV (69 to 87%, by the functional), mostly too negative, which is about as poor as guessing one value. Only 8 of those were measured from a clean face, and there rev-vdW-DF2 was off by 0.4 eV (56%). The tilts of 22 were off by 23° (109%), mostly too large. The thicknesses of 13 were off by 18%, and the densities of 18 by 19%, both mostly too small. The energies are unchecked. A second, harder search of 55 random layers found a packing over 0.1 eV lower for 3 of them, by up to 0.3 eV (16%). It moved their changes of work function, which depend strongly on the packing, by about 0.14 eV (12%) on average, and by up to 1.6 eV. Finer k-points moved 16 layers' energies by at most 0.02 eV (0.3% on average). The layer is a perfect crystal with at most three molecules in its cell, on a flat face. So small a cell can space the heads unevenly, which overstates a layer's crowding. A real layer has disordered chains, domains and pinholes, and may rebuild the face, as thiolates do on Cu, Ag and Au by binding adatoms. The search started from the stated form of the head, with acidic protons free to move, so another form may be lower. No barrier to forming the layer, or to its falling apart, was calculated. The energies leave out the entropy that a gas loses on binding, and any solvent, so they don't by themselves say which density forms. Its silanols aren't condensed with each other, as a real silane layer's partly are.", "face": {"name": "hydroxylated monoclinic HfO₂(001), with 7.6 bridging OH per nm²", "made": "The slab was cut from the bulk crystal, with 4 trilayers, of which the lowest is held. Water was split on it, at places that were sought with the learned potential PET-MAD and ranked in r²SCAN+rVV10. Its back has the same ending, which is held too. It keeps the lattice constants of r²SCAN+rVV10, and was relaxed again in each layer's own cell."}, "molecule": {"formula": "C₁₀H₇F₁₇O₃Si", "smiles": "O[Si](O)(O)CCC(F)(F)C(F)(F)C(F)(F)C(F)(F)C(F)(F)C(F)(F)C(F)(F)C(F)(F)F", "R": "1H,1H,2H,2H-perfluorodecyl"}, "equation": "O–H* + R–Si(OH)₃ → O–Si(OH)₂R* + H₂O", "notation": "* marks what is on the face, and a negative energy is downhill from the clean face and the gas. A tilt is from the face's normal, and the thickness runs from the clean face's highest atom to each molecule's highest, both other than H, and is averaged over the cell's molecules. The change of work function is that of the vacuum level over the face, against that under the slab. It leaves out band bending.", "layers": [{"molecules_per_nm²": 3.79, "area_per_molecule_Å²": 26.4, "molecules_in_the_cell": 1, "k_points": "3×3", "energy_of_the_equation_per_molecule_eV": {"rev-vdW-DF2": -1.8, "r²SCAN+rVV10": -2.1, "optB88-vdW": -2.39, "BEEF-vdW": -1.45}, "energy_per_area_in_rev-vdW-DF2_eV_per_nm²": -6.8, "change_of_work_function_eV": {"rev-vdW-DF2": 1.22, "r²SCAN+rVV10": 1.3, "optB88-vdW": 1.24, "BEEF-vdW": 1.33}, "tilt_of_each_tail_degrees": [17], "thickness_Å": 14.4, "gauche_bonds_within_the_cell's_tails": 1, "each_molecule's_bonds_to_the_face_Å": ["Si–O 1.71, Si–O 1.88, O–Hf 2.26"], "packings_relaxed_with_the_potential": 80, "DFT's_other_packings_above_it_eV_per_molecule": [0.04, 0.25]}, {"molecules_per_nm²": 2.53, "area_per_molecule_Å²": 39.6, "molecules_in_the_cell": 2, "k_points": "2×3", "energy_of_the_equation_per_molecule_eV": {"rev-vdW-DF2": -1.64, "r²SCAN+rVV10": -1.86, "optB88-vdW": -2.12, "BEEF-vdW": -1.37}, "energy_per_area_in_rev-vdW-DF2_eV_per_nm²": -4.1, "change_of_work_function_eV": {"rev-vdW-DF2": 0.41, "r²SCAN+rVV10": 0.45, "optB88-vdW": 0.42, "BEEF-vdW": 0.47}, "tilt_of_each_tail_degrees": [41, 52], "thickness_Å": 11.7, "gauche_bonds_within_the_cell's_tails": 0, "each_molecule's_bonds_to_the_face_Å": ["Si–O 1.66, O–Hf 2.43", "Si–O 1.71, Si–O 1.86, O–Hf 2.23"], "packings_relaxed_with_the_potential": 80, "DFT's_other_packings_above_it_eV_per_molecule": [0.04, 0.08]}], "between_the_densities": {"molecules_per_nm²_with_the_lowest_energy_per_molecule": {"rev-vdW-DF2": 3.79, "r²SCAN+rVV10": 3.79, "optB88-vdW": 3.79, "BEEF-vdW": 3.79}, "one_density_is_within_0.05_eV_of_the_lowest_in_every_method": true, "energy_of_each_added_molecule_eV": {"from 2.53 to 3.79 per nm²": {"rev-vdW-DF2": -2.1, "r²SCAN+rVV10": -2.6, "optB88-vdW": -2.9, "BEEF-vdW": -1.6}}, "note": "An added molecule's energy is a small difference between two layers, which magnifies their errors several times."}, "structure_of_one_layer": {"molecules_per_nm²": 3.79, "cell_Å": [[5.089, 0.0, 0.0], [0.0, 5.184, 0.0], [0.0, 0.0, 48.0]], "atoms_Å": ["O 3.83 1.32 1.47 held", "H 3.29 1.96 1.00 held", "O 4.34 3.89 1.77 held", "O 1.19 0.79 2.10 held", "H 0.56 0.19 1.64 held", "Hf 2.99 4.97 2.69 held", "Hf 5.07 2.41 2.92 held", "O 1.73 3.44 3.22 held", "O 3.59 1.22 4.03 held", "O 4.04 3.89 4.31", "O 0.81 1.65 4.84", "Hf 2.46 2.78 5.20", "Hf 4.70 0.21 5.66", "O 1.31 4.27 5.94", "O 3.12 1.33 6.62", "O 3.62 3.84 6.87", "O 0.36 0.90 7.52", "Hf 2.07 4.96 7.82", "Hf 4.26 2.37 8.27", "O 0.86 3.49 8.58", "O 2.68 1.27 9.22", "O 3.19 3.96 9.46", "O 4.98 1.70 10.18", "Hf 1.63 2.78 10.43", "Hf 3.76 0.20 10.93", "O 0.48 4.36 11.28", "H 1.08 4.93 11.83", "O 2.26 1.32 11.77", "O 2.89 3.65 11.98", "Si 3.03 2.38 13.11", "O 1.62 1.96 13.99", "O 4.31 1.22 12.88", "C 3.87 3.38 14.51", "C 4.11 2.59 15.80", "C 4.86 3.39 16.84", "F 6.10 3.81 16.33", "F 4.18 4.53 17.17", "C 5.16 2.57 18.14", "F 3.99 1.97 18.52", "F 6.06 1.59 17.78", "C 5.74 3.35 19.37", "F 6.89 3.96 18.98", "F 4.83 4.31 19.73", "C 6.03 2.45 20.62", "F 6.94 1.49 20.25", "F 4.87 1.84 20.99", "C 6.61 3.22 21.87", "F 5.75 4.22 22.22", "F 7.81 3.76 21.51", "C 6.82 2.29 23.13", "F 5.61 1.79 23.50", "F 7.63 1.26 22.74", "C 7.50 2.92 24.41", "F 8.47 3.80 24.03", "F 8.08 1.89 25.09", "C 6.59 3.65 25.45", "F 7.38 4.15 26.43", "F 5.92 4.68 24.88", "F 5.70 2.80 26.01", "H 1.55 2.44 14.84", "H 5.20 1.43 13.29", "H 4.81 3.80 14.13", "H 3.22 4.26 14.73", "H 4.68 1.66 15.62", "H 3.16 2.27 16.27"]}, "run_times": ["rev-vdW-DF2 relaxation of a molecule in VASP, with the learned potential PET-MAD-S choosing the steps, 2 runs (38 atoms): 879 to 1,079 s each on 32 vCPUs (AMD EPYC).", "single points of a molecule in VASP, in rev-vdW-DF2, optB88-vdW, BEEF-vdW (38 atoms): 2,614 s on 32 vCPUs (AMD EPYC).", "single points of a molecule in VASP, in r²SCAN+rVV10 (38 atoms): 759 s on 32 vCPUs (AMD EPYC).", "rev-vdW-DF2 relaxation of a molecule in VASP, with the learned potential PET-MAD-S choosing the steps (3 atoms): 206 s on 8 vCPUs (AMD EPYC).", "single points of a molecule in VASP, in rev-vdW-DF2, optB88-vdW, BEEF-vdW (3 atoms): 410 s on 8 vCPUs (AMD EPYC).", "single points of a molecule in VASP, in r²SCAN+rVV10 (3 atoms): 295 s on 8 vCPUs (AMD EPYC).", "search over packings with the learned potential PET-MAD-S and D3 (65 atoms): 478 s on 16 vCPUs (AMD EPYC).", "rev-vdW-DF2 relaxation in VASP, with the learned potential PET-MAD-S choosing the steps, 8 runs (65 to 160 atoms): 337 to 2,200 s each on 32 vCPUs (AMD EPYC, Intel Xeon).", "rev-vdW-DF2 relaxation in VASP, with the learned potential PET-MAD-S choosing the steps, 2 runs (30 atoms): 303 to 307 s each on 16 vCPUs (AMD EPYC).", "single points in VASP, in rev-vdW-DF2, optB88-vdW, BEEF-vdW, 3 runs (65 to 160 atoms): 259 to 2,501 s each on 32 vCPUs (AMD EPYC, Intel Xeon).", "single points in VASP, in r²SCAN+rVV10, 4 runs (30 to 160 atoms): 411 to 5,686 s each on 32 vCPUs (AMD EPYC).", "single points in VASP, in rev-vdW-DF2, with spin, 2 runs (65 to 160 atoms): 351 to 2,539 s each on 32 vCPUs (AMD EPYC).", "single points in VASP, in rev-vdW-DF2, optB88-vdW, BEEF-vdW (30 atoms): 378 s on 16 vCPUs (AMD EPYC).", "search over packings with the learned potential PET-MAD-S and D3 (160 atoms): 1,066 s on 32 vCPUs (AMD EPYC)."]}